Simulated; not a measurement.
{"property": "how strain changes a point defect's energies", "host": "monoclinic ZrO2", "formula": "ZrO2", "defect": "Cl on a site of O paired with F on a site of O", "symbol": "Cl_O–F_O", "method": "Plane-wave PAW DFT, in a supercell of 144 sites with one k-point away from Γ, Gaussian smearing of 0.01 eV and no symmetry, at 0 K and without vibrations, dispersion or spin–orbit coupling. Each charge starts from its own lowest site, structure and spin, which a search of many sites, rebonded shapes and random moves had found in r²SCAN and HSE06, without strain and with an older build. HSE06 relaxed the atoms to 0.005 eV/Å without strain, and to 0.01 at each strain of the series. DD-r²SCAN and r²SCAN each moved the atoms again, without strain. Each method has its own lattice and elastic constants, and its cutoff's middle is 510 eV in HSE06, 570 eV in DD-r²SCAN and 570 eV in r²SCAN. DD-r²SCAN is a dielectric-dependent global hybrid on r²SCAN, whose 20.6% of exact exchange is the inverse of r²SCAN's optical permittivity. Each relaxed cell was searched for lower electronic states, with an open shell's net spin held. A strained one starts from the unstrained structure and magnetic order, so another form may come lower under strain. Dipoles come from the stress less the perfect supercell's, averaged over the defect's own symmetry. Charged formation energies have Kumagai and Oba's correction, with r²SCAN's static permittivity and its slope in the strain. Their dipoles take the band edge's own slope, in place of the program's estimated offset.", "known_error": "Against measurements, and as a share of their mean size, HSE06 missed the volumes of 12 dopants in Si, Ge, GaAs and diamond by 20% on average, the pressure shifts of 16 levels in Si, Ge, GaAs and InP by 19%, and the traceless dipoles of 6 defects in Si and diamond by 26%, with every clear sign right. Most of those levels' shifts are largely the band's own. No other host was checked, and so no oxide or nitride.", "definitions": "Strain and stress are positive in tension. The conventional cell's a lies along x and its b in the plane of x and y, and tensors are listed as xx, yy, zz, yz, xz and xy. The elastic dipole is minus the formation energy's slope in the strain, with the atoms' chemical potentials fixed. The relaxation volume is that energy's slope in the pressure, where 1 Å³ is 6.24 meV/GPa. It's the crystal's change of volume at a fixed number of sites. An atom's listed neighbours are only its nearest, and may leave out bonds that are over about a tenth longer. A charged defect's values depend on where its electrons go, and have the Fermi level tied to the valence band's top unless they name the conduction band. Where a strain splits either edge, dipoles and slopes take its mean, while the series takes the highest valence state and the lowest conduction one. Under biaxial strain the crystal is a film on the named plane with a free face, and under uniaxial stress a bar along the named direction with free sides, both by linear elasticity. The values hold only for the printed form and its copies under the host's symmetry. Any form on an unlike site or along an unlike bond wasn't strained, though it can lie close in energy and have slopes of the other sign.", "notes": ["By the search it can also take the charge -2 and +4, at which it wasn't strained.", "All the methods share a supercell and k-point that needn't have the host's symmetry. Where an unpaired electron has nearly equal orbitals to choose from, that can pick one or turn the dipole."], "host_crystal": {"space_group": "P2_1/c", "a_b_c_Å": {"HSE06": [5.15, 5.197, 5.323], "DD-r²SCAN": [5.135, 5.199, 5.305], "r²SCAN": [5.153, 5.225, 5.33]}, "β_in_HSE06_degrees": 99.6, "volume_per_atom_Å3": {"HSE06": 11.71, "DD-r²SCAN": 11.65, "r²SCAN": 11.8}, "bulk_modulus_GPa": {"HSE06": 203, "DD-r²SCAN": 185, "r²SCAN": 176}, "elastic_constants_in_HSE06_GPa": {"C11": 344, "C12": 177, "C13": 107, "C15": 45, "C22": 393, "C23": 170, "C25": -6, "C33": 293, "C35": 1, "C44": 87, "C46": -10, "C55": 92, "C66": 130}, "band_gap_eV": {"HSE06": 5.3, "DD-r²SCAN": 6.02, "r²SCAN": 4.15}, "gap_under_pressure_meV_per_GPa": {"HSE06": -3.6, "DD-r²SCAN": 1.9, "r²SCAN": 0.8}, "dipole_to_add_per_unit_charge_for_the_conduction_band_in_HSE06_eV": [0.1, 3.7, -3.5, 0.0, -2.1, 0.0]}, "states": [{"charge": 2, "net_spin_μB": 0, "structure_in_HSE06": {"point_group_within_0.1_Å": "1", "in_words": "One F has 2 Zr at 2.15 to 2.18 Å, 1 Zr at 2.42 Å and 1 O at 2.54 Å, and lies 0.41 Å from a site of O, which in the perfect crystal has 3 neighbours at a mean 2.08 Å. One Cl has 2 Zr at 2.43 to 2.44 Å, 2 O at 2.62 to 2.68 Å, 1 Zr at 2.69 Å, 1 F at 2.69 Å and 3 O at 2.84 to 2.86 Å, and lies 0.77 Å from a site of O, which in the perfect crystal has 3 neighbours at a mean 2.08 Å. The host's other largest moves are Zr by 0.37 Å and Zr by 0.32 Å.", "nearest_atoms_Å": ["F 0.17 0.72 -1.14", "Cl -0.17 -0.67 1.14", "Zr -1.77 1.66 -1.19", "Zr 1.31 -1.07 -1.63", "Zr 0.99 1.46 1.02", "Zr -2.41 -1.57 1.46", "O 2.35 0.10 0.01", "O -1.09 -3.10 0.81", "O 1.85 0.18 2.69", "Zr 0.38 -1.07 3.74", "O 1.46 -2.57 2.48", "O -1.40 -2.06 3.31"]}, "Bader_charges_and_volumes_in_HSE06": "F -0.81 e and 11.1 Å³; Cl -0.69 e and 18.9 Å³; the perfect host's O -1.36 e and 12.7 Å³; the perfect host's Zr +2.73 e and 9.8 Å³", "elastic_dipole_eV": {"HSE06": [6.0, 19.5, 5.3, -2.0, 3.7, 6.3], "DD-r²SCAN": [3.9, 19.3, 1.3, -2.0, 4.3, 6.4], "r²SCAN": [4.3, 18.6, 1.6, -1.9, 4.0, 6.1]}, "relaxation_volume_Å3": {"HSE06": 5.3, "DD-r²SCAN": 1.1, "r²SCAN": 1.8}, "relaxation_volume_with_the_Fermi_level_at_the_conduction_band_Å3": {"HSE06": 4.1, "DD-r²SCAN": 1.7, "r²SCAN": 2.0}, "slopes_of_the_formation_energy": {"meV_per_%_of_biaxial_strain": {"(0 0 1)": {"HSE06": -189, "DD-r²SCAN": -204, "r²SCAN": -197}}, "meV_per_%_of_strain_under_uniaxial_stress": {"[1 0 0]": {"HSE06": 43, "DD-r²SCAN": 70, "r²SCAN": 60}}}}, {"charge": 1, "net_spin_μB": 1, "structure_in_HSE06": {"point_group_within_0.04_Å": "1", "in_words": "One Cl has 2 Zr at 2.44 to 2.46 Å, 1 F at 2.59 Å, 1 Zr at 2.64 Å and 4 O at 2.68 to 2.81 Å, and lies 0.77 Å from a site of O, which in the perfect crystal has 3 neighbours at a mean 2.08 Å. One F has 3 Zr at 2.17 to 2.29 Å, 2 O at 2.50 to 2.55 Å and 1 Cl at 2.59 Å, and lies 0.33 Å from a site of O, which in the perfect crystal has 3 neighbours at a mean 2.08 Å. The host's other largest moves are Zr by 0.41 Å, O by 0.33 Å and O by 0.32 Å. The largest moments, in μB, are 0.48 on Zr.", "nearest_atoms_Å": ["F -0.44 1.21 -0.15", "Cl 0.40 -1.21 0.20", "Zr 1.51 2.14 0.07", "Zr -1.09 1.67 -2.21", "Zr -1.88 -0.43 0.57", "Zr 1.56 -3.36 -0.05", "O 0.67 2.69 -1.83", "O -2.66 0.56 -1.20", "Zr 0.98 -0.90 2.75", "O 2.44 -2.12 1.69", "O 0.80 -2.67 -2.03", "O -0.81 0.14 2.31", "O 2.08 0.64 1.49", "O -3.35 0.66 1.61"]}, "Bader_charges_and_volumes_in_HSE06": "Cl -0.70 e and 18.9 Å³; F -0.82 e and 10.8 Å³", "elastic_dipole_eV": {"HSE06": [7.7, 17.2, 4.9, 1.7, 0.9, -2.9], "DD-r²SCAN": [6.5, 16.9, 2.6, 1.7, 1.5, -2.9], "r²SCAN": [6.4, 16.6, 2.3, 1.5, 1.2, -3.0]}, "relaxation_volume_Å3": {"HSE06": 5.9, "DD-r²SCAN": 3.4, "r²SCAN": 3.7}, "relaxation_volume_with_the_Fermi_level_at_the_conduction_band_Å3": {"HSE06": 5.3, "DD-r²SCAN": 3.7, "r²SCAN": 3.8}, "slopes_of_the_formation_energy": {"meV_per_%_of_biaxial_strain": {"(0 0 1)": {"HSE06": -199, "DD-r²SCAN": -202, "r²SCAN": -202}}, "meV_per_%_of_strain_under_uniaxial_stress": {"[1 0 0]": {"HSE06": 3, "DD-r²SCAN": 19, "r²SCAN": 15}}}}, {"charge": 0, "net_spin_μB": 0, "structure_in_HSE06": {"point_group_within_0.1_Å": "1", "in_words": "One Cl has 2 Zr at 2.46 to 2.47 Å, 1 F at 2.58 Å, 1 Zr at 2.62 Å and 5 O at 2.70 to 2.94 Å, and lies 0.73 Å from a site of O, which in the perfect crystal has 3 neighbours at a mean 2.08 Å. One F has 3 Zr at 2.15 to 2.34 Å and 1 O at 2.49 Å, and lies 0.31 Å from a site of O, which in the perfect crystal has 3 neighbours at a mean 2.08 Å. The host's other largest moves are O by 0.49 Å, Zr by 0.49 Å and O by 0.31 Å.", "nearest_atoms_Å": ["F -0.40 1.22 -0.16", "Cl 0.36 -1.22 0.21", "Zr 1.52 2.15 0.06", "Zr -1.07 1.67 -2.21", "Zr -1.92 -0.38 0.62", "Zr 1.58 -3.34 -0.06", "O 0.70 2.70 -1.84", "Zr 0.98 -0.89 2.74", "O 2.45 -2.11 1.68", "O 0.81 -2.66 -2.03", "O -0.80 0.16 2.32", "O 2.09 0.65 1.48", "O -2.22 -2.00 -0.96", "O -3.46 0.73 1.69"]}, "Bader_charges_and_volumes_in_HSE06": "Cl -0.70 e and 19.0 Å³; F -0.82 e and 10.7 Å³", "elastic_dipole_eV": {"HSE06": [9.2, 18.2, 3.6, 2.0, -0.3, -1.7], "DD-r²SCAN": [8.8, 17.8, 3.4, 2.0, -0.1, -1.7], "r²SCAN": [9.2, 16.9, 3.3, 1.6, -0.6, -1.8]}, "relaxation_volume_Å3": {"HSE06": 6.2, "DD-r²SCAN": 5.0, "r²SCAN": 5.7}, "slopes_of_the_formation_energy": {"meV_per_%_of_biaxial_strain": {"(0 0 1)": {"HSE06": -241, "DD-r²SCAN": -231, "r²SCAN": -231}}, "meV_per_%_of_strain_under_uniaxial_stress": {"[1 0 0]": {"HSE06": -16, "DD-r²SCAN": -8, "r²SCAN": -22}}}}], "levels": [{"transition": "(+2/+1)", "notes": ["These charges' lowest forms are different centres, on unlike sites, along unlike axes or with their parts exchanged. So this level and its shifts hold only if the defect can move from one to the other."], "above_the_valence_band_eV": {"HSE06": 4.71, "DD-r²SCAN": 5.13, "r²SCAN": 3.9}, "growth_of_its_distance_from_the_valence_band_meV_per_GPa": {"HSE06": 4, "DD-r²SCAN": 14, "r²SCAN": 12}, "growth_of_its_distance_from_the_conduction_band_meV_per_GPa": {"HSE06": -7, "DD-r²SCAN": -12, "r²SCAN": -11}}, {"transition": "(+1/0)", "above_the_valence_band_eV": {"HSE06": 4.92, "DD-r²SCAN": 5.44, "r²SCAN": 4.05}, "growth_of_its_distance_from_the_valence_band_meV_per_GPa": {"HSE06": 2, "DD-r²SCAN": 10, "r²SCAN": 13}, "growth_of_its_distance_from_the_conduction_band_meV_per_GPa": {"HSE06": -5, "DD-r²SCAN": -8, "r²SCAN": -12}}], "agreement_of_the_methods": "Each of the defect's volumes and slopes has 3 methods. Of the 15 that aren't close to zero, they agree on every sign, and their range is a median 42% of the largest size. They agree on the order of the charges' volumes.", "series_in_HSE06": {"hydrostatic_pressure": {"volume_change_%": [-1.5, 0.0, 1.5], "pressure_GPa": [2.91, 0.0, -3.05], "band_gap_eV": [5.294, 5.296, 5.311], "charge_+2": {"change_in_formation_energy_meV": [69, 0, -132], "the_same_at_the_conduction_band_meV": [64, 0, -102], "mean_distance_from_F_to_its_2_nearest_Zr_Å": [2.165, 2.169, 2.174], "mean_distance_from_Cl_to_its_3_nearest_Zr_Å": [2.523, 2.519, 2.513]}, "charge_+1": {"change_in_formation_energy_meV": [89, 0, -135], "the_same_at_the_conduction_band_meV": [87, 0, -120], "mean_distance_from_Cl_to_its_3_nearest_Zr_Å": [2.516, 2.512, 2.509], "mean_distance_from_F_to_its_3_nearest_Zr_Å": [2.225, 2.225, 2.229]}, "charge_0": {"change_in_formation_energy_meV": [102, 0, -136], "mean_distance_from_Cl_to_its_3_nearest_Zr_Å": [2.521, 2.516, 2.511], "mean_distance_from_F_to_its_3_nearest_Zr_Å": [2.237, 2.228, 2.226]}, "(+2/+1)_between_different_centres_above_the_valence_band_eV": [4.735, 4.715, 4.711], "(+1/0)_above_the_valence_band_eV": [4.937, 4.924, 4.924]}, "biaxial_strain_on_(0 0 1)": {"strain_%": [-2.0, -1.0, 0.0, 1.0, 2.0], "stress_GPa": [-8.19, -4.09, 0.0, 3.97, 7.74], "volume_change_per_unit_strain": 1.05, "band_gap_eV": [5.553, 5.396, 5.296, 5.226, 5.17], "rise_of_the_valence_top_beyond_its_mean_slope_meV": [-42, -12, 0, -10, -36], "charge_+2": {"change_in_formation_energy_meV": [361, 178, 0, -198, -414], "the_same_at_the_conduction_band_meV": [874, 378, 0, -339, -667], "mean_distance_from_F_to_its_2_nearest_Zr_Å": [2.124, 2.146, 2.169, 2.192, 2.216], "mean_distance_from_Cl_to_its_3_nearest_Zr_Å": [2.5, 2.51, 2.519, 2.527, 2.537]}, "charge_+1": {"change_in_formation_energy_meV": [412, 197, 0, -202, -416], "the_same_at_the_conduction_band_meV": [669, 297, 0, -273, -542], "mean_distance_from_Cl_to_its_3_nearest_Zr_Å": [2.492, 2.503, 2.512, 2.521, 2.53], "mean_distance_from_F_to_its_3_nearest_Zr_Å": [2.2, 2.213, 2.225, 2.238, 2.254]}, "charge_0": {"change_in_formation_energy_meV": [523, 247, 0, -239, -477], "mean_distance_from_Cl_to_its_3_nearest_Zr_Å": [2.494, 2.506, 2.516, 2.526, 2.535], "mean_distance_from_F_to_its_3_nearest_Zr_Å": [2.205, 2.217, 2.228, 2.24, 2.252]}, "(+2/+1)_between_different_centres_above_the_valence_band_eV": [4.766, 4.733, 4.715, 4.711, 4.713], "(+1/0)_above_the_valence_band_eV": [5.035, 4.975, 4.924, 4.888, 4.863]}, "uniaxial_stress_along_[1 0 0]": {"strain_%": [-1.0, 0.0, 1.0], "stress_GPa": [-2.3, 0.0, 2.43], "volume_change_per_unit_strain": 0.47, "band_gap_eV": [5.296, 5.296, 5.285], "charge_+2": {"change_in_formation_energy_meV": [-50, 0, 34], "the_same_at_the_conduction_band_meV": [-50, 0, 12], "mean_distance_from_F_to_its_2_nearest_Zr_Å": [2.163, 2.169, 2.175], "mean_distance_from_Cl_to_its_3_nearest_Zr_Å": [2.524, 2.519, 2.514]}, "charge_+1": {"change_in_formation_energy_meV": [-11, 0, -5], "the_same_at_the_conduction_band_meV": [-11, 0, -16], "mean_distance_from_Cl_to_its_3_nearest_Zr_Å": [2.517, 2.512, 2.509], "mean_distance_from_F_to_its_3_nearest_Zr_Å": [2.23, 2.225, 2.224]}, "charge_0": {"change_in_formation_energy_meV": [-1, 0, -29], "mean_distance_from_Cl_to_its_3_nearest_Zr_Å": [2.524, 2.516, 2.511], "mean_distance_from_F_to_its_3_nearest_Zr_Å": [2.248, 2.228, 2.22]}, "(+2/+1)_between_different_centres_above_the_valence_band_eV": [4.753, 4.715, 4.675], "(+1/0)_above_the_valence_band_eV": [4.934, 4.924, 4.9]}}, "run_times": ["HSE06 relaxation and search for lower states of the perfect supercell, in the DFT code (144 atoms): 37 s on one H200.", "HSE06 relaxation and search for lower states, in the DFT code, 3 runs (144 atoms): 1,829 to 2,373 s each on 16 vCPUs (AMD EPYC 9755, Intel Xeon).", "HSE06 relaxations and searches for lower states under strain of the perfect supercell, in the DFT code, 2 runs (144 atoms): 54 to 107 s each on one H100.", "HSE06 relaxations and searches for lower states under strain of the perfect supercell, in the DFT code (144 atoms): 51 s on one H200.", "HSE06 relaxations and searches for lower states under strain, in the DFT code, 3 runs (144 atoms): 8,236 to 23,895 s each on 16 vCPUs (Intel Xeon).", "DD-r²SCAN relaxation and search for lower states of the perfect supercell, in the DFT code (144 atoms): 49 s on one H200.", "DD-r²SCAN relaxation and search for lower states, in the DFT code, 3 runs (144 atoms): 47 to 76 s each on one H100.", "r²SCAN relaxation and search for lower states of the perfect supercell, in the DFT code (144 atoms): 147 s on 8 vCPUs (AMD EPYC).", "r²SCAN relaxation and search for lower states, in the DFT code, 3 runs (144 atoms): 306 to 587 s each on 8 vCPUs (Intel Xeon)."]}